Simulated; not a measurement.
{"property": "binding of a point defect to a dislocation", "host": "Nb", "host_structure": "bcc", "dislocation": "1/2⟨111⟩ 71° mixed dislocation", "burgers_vector": "1/2⟨111⟩, 2.83 Å long", "line": "⟨111⟩", "glide_plane": "{110}", "defect": "Pd in place of Nb", "series": ["Substitutes for Nb, and its vacancy, at the 1/2⟨111⟩ 71° mixed dislocation in Nb, by defect", "Pd in place of Nb at the dislocations of Nb, by dislocation", "Substitutional Pd at the 1/2⟨111⟩ 71° mixed dislocation in bcc elements, by host"], "definition": "The defect's energy in the perfect crystal less that at its best place found at the core, each over the same cell without it, so that a positive value means attraction. The defect is defined by the atoms added and removed, and may take any shape.", "cell": "A periodic cell of 414 atoms, 8.5 Å long along the line, has two straight dislocations of opposite sign. Each lies 19 Å from the nearest other, and the cell was strained to cancel its mean normal stresses across the line, which leaves shear stresses of up to 0.2 GPa. One dislocation takes the defect.", "method": "Plane-wave PAW DFT in our DFT code, at 0 K, with no vibrations or spin–orbit coupling. Every run has a cutoff of 330 eV (the middle of its fade, and below the program's default for many elements) and Gaussian smearing of 0.25 eV. PBEsol relaxed the structures, at its own lattice. The values in r²SCAN and RPBE are single points on those, scaled to each one's own volume. Each supercell's energy follows our DFT code's search for lower electronic states, magnetic ones included. The reference is a perfect supercell of 216 atoms with the same length along the line. Forces are under 0.02 eV/Å, with the atoms over 11 Å across the line from the defect held, on a 1×1×2 k-mesh that is shifted by a quarter step. Half-shifted meshes of 2×2×7 and 3×3×7 in the two cells, run from the same moments with no new search, change PBEsol's binding by +0.07 eV, which is added to each method's value. They also decide between places within 0.08 eV.", "search": "At the core the learned potential PET-MAD made 32 relaxations, from unlike sites and from random leaps. DFT relaxed 4 structures: the lowest of those and some sites picked for their strain or bonding. The perfect crystal was searched likewise, with 1 in DFT.", "known_errors": "This kind of calculation narrowly missed its check against measurements. r²SCAN gave 9 of 13 bindings within a factor of 1.5 (median error 18%), while H in Al, N in Fe, O in Ta and Ag in Al were 36 to 70% too weak. Differences between like cases had 13 of 16 signs right, but a median error of 53%, where 50% was allowed. That covers only the hosts Al, Fe, Ni, Cu, Ag, Ta and W. In a test with embedded-atom potentials, this cell bound a vacancy 14% more strongly in W and 15% more strongly in Fe than a cell over twice as wide. In 5 DFT repeats, a line at least half as long again changed the binding by 0.015 eV (3%) on average. In 11 random cases, a search twice as wide and from another seed changed none by over 0.03 eV (3%). On nine bindings in Al, Cu, Mo and W, eight of them in smaller cells, r²SCAN in VASP differed by 0.012 eV (2%) on average, and by at most 0.035 eV (9%). On 27 in Al, Nb and Ta it differed by 0.029 eV (4%) on average, and most for Fe, whose moments differed too: by 0.12 eV (14%) in Ta, and by 0.23 eV in Nb, where our DFT code found no binding. In 58 tests of r²SCAN, PBEsol and RPBE on small cells, these settings gave forces within 0.5% of those at 600 eV with the default cores.", "binding_energy_eV": {"PBEsol": 0.13, "r²SCAN": 0.15, "RPBE": 0.15}, "agreement": "All find attraction. They span 0.02 eV, or 14% of their mean size.", "by_place": {"about": "PBEsol's binding at each unlike place that it relaxed, on the relaxations' mesh, plus the finer meshes' change of the best place's binding. So the other rows can be 0.1 eV off.", "columns": ["x from the core's middle (Å)", "y", "the clean site's volume (% over the crystal's)", "nearest atoms", "binding (eV)"], "rows": [[1.3, -0.8, -4.1, "12 Nb at 2.58–3.20 Å", 0.13], [14.1, 0.1, -0.1, "14 Nb at 2.83–3.26 Å", -0.03, "between the dislocations"], [1.3, -5.4, -1.7, "14 Nb at 2.76–3.28 Å", -0.09], [1.6, 2.0, 10.0, "12 Nb at 2.74–3.39 Å", -0.34]]}, "structures_in_PBEsol": {"about": "Of the main states. Atoms are given in Å from the guest, with z along the line, and at the core y normal to {110}. The crystal's nearest neighbours are 2.83 Å apart. A Löwdin charge depends on its basis, and suits only a comparison of the two places.", "clean_core": {"atoms_unlike_the_crystal's_by_common_neighbour_analysis_in_2.83_ang_of_line": {"other": 4}}, "at_the_core": {"ang_from_the_core's_middle": 1.5, "side": "the extra half-plane's (compressed)", "clean_site's_Voronoi_volume_percent_over_the_crystal's": -4.1, "nearest_atoms": "12 Nb at 2.58–3.20 Å", "ang_off_its_site": 0.13, "host_atoms_that_moved_over_0.3_bonds": 0, "Lowdin_charge_e": 0.34, "moment_added_to_the_cell_muB": 0.0, "atoms": ["Pd 0.00 0.00 0.00", "Nb -2.39 0.19 -0.95", "Nb 2.41 0.39 0.86", "Nb 1.33 -2.16 -1.02", "Nb -1.23 -2.28 0.96", "Nb -0.05 0.10 -2.80", "Nb -0.02 0.10 2.82", "Nb 0.22 2.58 -1.28", "Nb 0.23 2.57 1.51", "Nb -2.36 0.14 1.83", "Nb 2.36 0.38 -1.96", "Nb 1.35 -2.17 1.83", "Nb -1.25 -2.27 -1.88", "Nb -2.85 2.66 0.28", "Nb 3.18 2.80 -0.24"]}, "in_the_perfect_crystal": {"nearest_atoms": "14 Nb at 2.83–3.25 Å", "ang_off_its_site": 0.0, "host_atoms_that_moved_over_0.3_bonds": 0, "Lowdin_charge_e": 0.33, "moment_added_to_the_cell_muB": 0.0, "atoms": ["Pd 0.00 0.00 0.00", "Nb 0.00 0.00 2.83", "Nb 0.00 0.00 -2.83", "Nb -2.68 0.00 -0.95", "Nb 2.68 0.00 0.95", "Nb -1.34 -2.32 0.95", "Nb 1.34 -2.32 -0.95", "Nb 1.34 2.32 -0.95", "Nb -1.34 2.32 0.95", "Nb -1.33 -2.30 -1.88", "Nb 1.33 2.30 1.88", "Nb -2.65 0.00 1.88", "Nb 1.33 -2.30 1.88", "Nb 2.65 0.00 -1.88", "Nb -1.33 2.30 -1.88"]}}, "run_times": ["PBEsol relaxation of the host alone in the dipole's cell, with a search for lower electronic states, in our DFT code (414 atoms): 89 s on one H100.", "a search of a defect's sites and shapes, with the learned potential PET-MAD, 2 runs (216 to 414 atoms): 55 to 108 s each on 16 vCPUs (AMD EPYC 9755, Intel Xeon).", "PBEsol relaxation of the defect in the dipole's cell, with a search for lower electronic states, in our DFT code, 4 runs (414 atoms): 82 to 87 s each on one H100.", "PBEsol single point of the host alone in the dipole's cell, on a finer mesh, in our DFT code (414 atoms): 35 s on one H100.", "PBEsol single point of the defect in the dipole's cell, on a finer mesh, in our DFT code (414 atoms): 33 s on one H100.", "r²SCAN single point of the defect in the dipole's cell, with a search for lower electronic states, in our DFT code (414 atoms): 130 s on one H100.", "r²SCAN single point of the host alone in the dipole's cell, with a search for lower electronic states, in our DFT code (414 atoms): 125 s on one H100.", "RPBE single point of the defect in the dipole's cell, with a search for lower electronic states, in our DFT code (414 atoms): 90 s on one H100.", "RPBE single point of the host alone in the dipole's cell, with a search for lower electronic states, in our DFT code (414 atoms): 71 s on one H100.", "PBEsol relaxation of the host alone in the perfect supercell, with a search for lower electronic states, in our DFT code (216 atoms): 707 s on 16 vCPUs (AMD EPYC).", "PBEsol relaxation of the defect in the perfect supercell, with a search for lower electronic states, in our DFT code (216 atoms): 28 s on one H100.", "PBEsol single point of the host alone in the perfect supercell, on a finer mesh, in our DFT code (216 atoms): 22 s on one H200.", "PBEsol single point of the defect in the perfect supercell, on a finer mesh, in our DFT code (216 atoms): 22 s on one H100.", "r²SCAN single point of the defect in the perfect supercell, with a search for lower electronic states, in our DFT code (216 atoms): 42 s on one H100.", "r²SCAN single point of the host alone in the perfect supercell, with a search for lower electronic states, in our DFT code (216 atoms): 1,597 s on 16 vCPUs (AMD EPYC).", "RPBE single point of the defect in the perfect supercell, with a search for lower electronic states, in our DFT code (216 atoms): 27 s on one H100.", "RPBE single point of the host alone in the perfect supercell, with a search for lower electronic states, in our DFT code (216 atoms): 891 s on 16 vCPUs (AMD EPYC)."]}